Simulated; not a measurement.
{"property": "how strain changes a point defect's energies", "host": "rock-salt MgO", "formula": "MgO", "defect": "Sn on a site of Mg", "symbol": "Sn_Mg", "method": "Plane-wave PAW DFT, in a supercell of 160 sites with one k-point away from Γ, Gaussian smearing of 0.01 eV and no symmetry, at 0 K and without vibrations, dispersion or spin–orbit coupling. Each charge starts from its own lowest site, structure and spin, which a search of many sites, rebonded shapes and random moves had found in r²SCAN and HSE06, without strain. HSE06 relaxed the atoms to 0.005 eV/Å without strain, and to 0.01 at each strain of the series. DD-r²SCAN and r²SCAN each moved the atoms again, without strain. Each method has its own lattice and elastic constants, and its cutoff's middle is 510 eV in HSE06, 570 eV in DD-r²SCAN and 570 eV in r²SCAN. DD-r²SCAN is a dielectric-dependent global hybrid on r²SCAN, whose 33.3% of exact exchange is the inverse of r²SCAN's optical permittivity. G₀W₀ gives only the slope of the host's gap, on r²SCAN's orbitals and lattice and among 6×6×6 k-points. Each relaxed cell was searched for lower electronic states. A strained one starts from the unstrained structure and magnetic order, so another form may come lower under strain. Dipoles come from the stress less the perfect supercell's, averaged over the defect's own symmetry. Charged formation energies have Kumagai and Oba's correction, with r²SCAN's static permittivity and its slope in the strain. Their dipoles take the band edge's own slope, in place of the program's estimated offset.", "known_error": "Against measurements, and as a share of their mean size, HSE06 missed the volumes of 12 dopants in Si, Ge, GaAs and diamond by 20% on average, the pressure shifts of 16 levels in Si, Ge, GaAs and InP by 19%, and the traceless dipoles of 6 defects in Si and diamond by 26%, with every clear sign right. Most of those levels' shifts are largely the band's own. No other host was checked, and so no oxide or nitride.", "definitions": "Strain and stress are positive in tension. The conventional cell's a lies along x and its b in the plane of x and y, and tensors are listed as xx, yy, zz, yz, xz and xy. The elastic dipole is minus the formation energy's slope in the strain, with the atoms' chemical potentials fixed. The relaxation volume is that energy's slope in the pressure, where 1 Å³ is 6.24 meV/GPa. It's the crystal's change of volume at a fixed number of sites. An atom's listed neighbours are only its nearest, and may leave out bonds that are over about a tenth longer. A charged defect's values depend on where its electrons go, and have the Fermi level tied to the valence band's top unless they name the conduction band. Where a strain splits either edge, dipoles and slopes take its mean, while the series takes the highest valence state and the lowest conduction one. Under biaxial strain the crystal is a film on the named plane with a free face, and under uniaxial stress a bar along the named direction with free sides, both by linear elasticity.", "notes": [], "host_crystal": {"space_group": "Fm-3m", "a_b_c_Å": {"HSE06": [4.202, 4.202, 4.202], "DD-r²SCAN": [4.166, 4.166, 4.166], "r²SCAN": [4.204, 4.204, 4.204]}, "volume_per_atom_Å3": {"HSE06": 9.27, "DD-r²SCAN": 9.04, "r²SCAN": 9.29}, "bulk_modulus_GPa": {"HSE06": 167, "DD-r²SCAN": 181, "r²SCAN": 167}, "elastic_constants_in_HSE06_GPa": {"C11": 306, "C12": 97, "C44": 155}, "band_gap_eV": {"HSE06": 6.55, "DD-r²SCAN": 8.94, "r²SCAN": 5.69}, "gap_under_pressure_meV_per_GPa": {"HSE06": 64.5, "DD-r²SCAN": 64.7, "r²SCAN": 61.2, "G₀W₀": 73.0}, "dipole_to_add_per_unit_charge_for_the_conduction_band_in_HSE06_eV": [10.8, 10.8, 10.8, 0.0, 0.0, 0.0]}, "states": [{"charge": 2, "net_spin_μB": 0, "structure_in_HSE06": {"point_group_within_0.1_Å": "m-3m", "in_words": "One Sn has 6 O at 2.06 Å, and lies on a site of Mg, which in the perfect crystal has 6 neighbours at a mean 2.10 Å.", "nearest_atoms_Å": ["Sn 0.00 0.00 0.00", "O 0.00 0.00 -2.06", "O 0.00 -2.06 0.00", "O -2.06 0.00 0.00", "O 2.06 0.00 0.00", "O 0.00 2.06 0.00", "O 0.00 0.00 2.06"]}, "Bader_charges_and_volumes_in_HSE06": "Sn +2.52 e and 9.3 Å³; the perfect host's Mg +1.74 e and 4.5 Å³; the perfect host's O -1.74 e and 14.1 Å³", "elastic_dipole_eV": {"HSE06": [8.7, 8.7, 8.7, 0.0, 0.0, 0.0], "DD-r²SCAN": [8.9, 8.9, 8.9, 0.0, 0.0, 0.0], "r²SCAN": [9.2, 9.2, 9.2, 0.0, 0.0, 0.0]}, "relaxation_volume_Å3": {"HSE06": 8.3, "DD-r²SCAN": 7.9, "r²SCAN": 8.8}, "relaxation_volume_with_the_Fermi_level_at_the_conduction_band_Å3": {"HSE06": 29.0, "DD-r²SCAN": 28.6, "r²SCAN": 28.4}, "slopes_of_the_formation_energy": {"meV_per_%_of_biaxial_strain": {"(0 0 1)": {"HSE06": -118, "DD-r²SCAN": -125, "r²SCAN": -128}}, "meV_per_%_of_strain_under_uniaxial_stress": {"[1 1 0]": {"HSE06": -56, "DD-r²SCAN": -58, "r²SCAN": -61}}}}, {"charge": 0, "net_spin_μB": 0, "structure_in_HSE06": {"point_group_within_0.1_Å": "m-3m", "in_words": "One Sn has 6 O at 2.29 to 2.30 Å and 12 Mg at 3.02 Å, and lies on a site of Mg, which in the perfect crystal has 6 neighbours at a mean 2.10 Å.", "nearest_atoms_Å": ["Sn 0.00 0.00 0.00", "O 0.00 0.00 -2.29", "O 0.00 0.00 2.29", "O 0.00 -2.30 0.00", "O 2.29 0.00 0.00", "O -2.29 0.00 0.00", "O 0.00 2.30 0.00", "Mg -2.14 2.14 0.00", "Mg -2.14 0.00 2.14", "Mg 0.00 2.14 2.14", "Mg 2.14 2.14 0.00", "Mg -2.14 -2.14 0.00", "Mg 0.00 -2.14 -2.14", "Mg 2.14 0.00 -2.14", "Mg 2.14 -2.14 0.00", "Mg -2.14 0.00 -2.14", "Mg 0.00 2.14 -2.14", "Mg 0.00 -2.14 2.14", "Mg 2.14 0.00 2.14"]}, "Bader_charges_and_volumes_in_HSE06": "Sn +1.39 e and 14.6 Å³", "elastic_dipole_eV": {"HSE06": [18.0, 18.0, 18.0, 0.0, 0.0, 0.0], "DD-r²SCAN": [19.4, 19.4, 19.4, 0.0, 0.0, 0.0], "r²SCAN": [18.1, 18.1, 18.1, 0.0, 0.0, 0.0]}, "relaxation_volume_Å3": {"HSE06": 17.3, "DD-r²SCAN": 17.2, "r²SCAN": 17.4}, "slopes_of_the_formation_energy": {"meV_per_%_of_biaxial_strain": {"(0 0 1)": {"HSE06": -246, "DD-r²SCAN": -272, "r²SCAN": -251}}, "meV_per_%_of_strain_under_uniaxial_stress": {"[1 1 0]": {"HSE06": -117, "DD-r²SCAN": -127, "r²SCAN": -119}}}}], "levels": [{"transition": "(+2/0)", "above_the_valence_band_eV": {"HSE06": 4.49, "DD-r²SCAN": 5.98, "r²SCAN": 3.71}, "growth_of_its_distance_from_the_valence_band_meV_per_GPa": {"HSE06": 28, "DD-r²SCAN": 29, "r²SCAN": 27}, "growth_of_its_distance_from_the_conduction_band_meV_per_GPa": {"HSE06": 36, "DD-r²SCAN": 36, "r²SCAN": 35}}], "agreement_of_the_methods": "Each of the defect's volumes and slopes has 3 methods. Of the 9 that aren't close to zero, they agree on every sign, and their range is a median 7% of the largest size. They agree on the order of the charges' volumes.", "series_in_HSE06": {"hydrostatic_pressure": {"volume_change_%": [-1.5, 0.0, 1.5], "pressure_GPa": [2.59, 0.0, -2.42], "band_gap_eV": [6.718, 6.554, 6.395], "charge_+2": {"change_in_formation_energy_meV": [133, 0, -127], "the_same_at_the_conduction_band_meV": [460, 0, -446], "mean_distance_from_Sn_to_its_6_nearest_O_Å": [2.05, 2.056, 2.062]}, "charge_0": {"change_in_formation_energy_meV": [275, 0, -266], "mean_distance_from_Sn_to_its_6_nearest_O_Å": [2.285, 2.295, 2.305]}, "(+2/0)_above_the_valence_band_eV": [4.563, 4.492, 4.423]}, "biaxial_strain_on_(0 0 1)": {"strain_%": [-2.0, -1.0, 0.0, 1.0, 2.0], "stress_GPa": [-7.76, -3.63, 0.0, 3.2, 6.02], "volume_change_per_unit_strain": 1.36, "band_gap_eV": [6.792, 6.671, 6.554, 6.392, 6.232], "rise_of_the_valence_top_beyond_its_mean_slope_meV": [51, 29, 0, 15, 28], "charge_+2": {"change_in_formation_energy_meV": [353, 179, 0, -86, -171], "the_same_at_the_conduction_band_meV": [828, 412, 0, -411, -816], "mean_distance_from_Sn_to_its_6_nearest_O_Å": [2.045, 2.05, 2.056, 2.061, 2.065]}, "charge_0": {"change_in_formation_energy_meV": [532, 256, 0, -236, -452], "mean_distance_from_Sn_to_its_6_nearest_O_Å": [2.277, 2.286, 2.295, 2.304, 2.313]}, "(+2/0)_above_the_valence_band_eV": [4.582, 4.53, 4.492, 4.417, 4.352]}, "uniaxial_stress_along_[1 1 0]": {"strain_%": [-1.0, 0.0, 1.0], "stress_GPa": [-3.36, 0.0, 3.15], "volume_change_per_unit_strain": 0.65, "band_gap_eV": [6.59, 6.554, 6.438], "rise_of_the_valence_top_beyond_its_mean_slope_meV": [33, 0, 45], "charge_+2": {"change_in_formation_energy_meV": [122, 0, 35], "the_same_at_the_conduction_band_meV": [194, 0, -198], "mean_distance_from_Sn_to_its_6_nearest_O_Å": [2.053, 2.056, 2.058]}, "charge_0": {"change_in_formation_energy_meV": [118, 0, -116], "mean_distance_from_Sn_to_its_6_nearest_O_Å": [2.291, 2.295, 2.299]}, "(+2/0)_above_the_valence_band_eV": [4.49, 4.492, 4.416]}}, "run_times": ["HSE06 relaxation and search for lower states of the perfect supercell, in the DFT code (160 atoms): 27 s on one H100.", "HSE06 relaxation and search for lower states, in the DFT code, 2 runs (160 atoms): 24 s each on one H200.", "HSE06 relaxations and searches for lower states under strain of the perfect supercell, in the DFT code (160 atoms): 40 s on one H100.", "HSE06 relaxations and searches for lower states under strain of the perfect supercell, in the DFT code, 2 runs (160 atoms): 38 to 82 s each on one H200.", "HSE06 relaxations and searches for lower states under strain, in the DFT code, 2 runs (160 atoms): 143 to 168 s each on one H200.", "DD-r²SCAN relaxation and search for lower states of the perfect supercell, in the DFT code (160 atoms): 33 s on one H200.", "DD-r²SCAN relaxation and search for lower states, in the DFT code, 2 runs (160 atoms): 36 to 46 s each on one H200.", "r²SCAN relaxation and search for lower states of the perfect supercell, in the DFT code (160 atoms): 104 s on 8 vCPUs (AMD EPYC).", "r²SCAN relaxation and search for lower states, in the DFT code, 2 runs (160 atoms): 366 to 392 s each on 8 vCPUs (Intel Xeon)."]}